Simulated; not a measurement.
{"formula": "La12Ni6P", "space_group": "Im-3", "property": "plasma frequency and Fermi velocity", "method": {"name": "r²SCAN", "program": "The DFT code and BoltzTraP2 26.3.1", "known_error": "In our tests on 28 metals, its plasma frequencies missed the measured ones by 13% in the median and were mostly too high, most of all in the magnets Fe and FeSn, at 1.7 and 2.6 times the measured."}, "notes": ["BoltzTraP2 interpolated the bands from 1269 irreducible k-points. The sums over the Fermi surface are at 300 K, without spin–orbit coupling. The plasma frequency is Drude's, unscreened. All electrons are taken to have one mean free path λ, which isn't calculated. Correlations that make electrons heavier are left out."], "structure": {"cell": {"a": 10.118}, "sites": [["La", "24g", 0, 0.1794, 0.3089], ["Ni", "12e", 0.1268, 0, 0.5], ["P", "2a", 0, 0, 0]], "relaxed_in": "r²SCAN", "starting_structure": "a guess, made by putting other elements into a known structure and scaling its cell"}, "values": {"plasma_frequency_eV": 1.92, "rms_fermi_velocity_1e5_m_per_s": 1.8, "resistivity_times_mean_free_path_1e-16_ohm_m2": 26.5}, "ground_state": {"method": "r²SCAN", "program": "dft", "energy_above_hull_meV_per_atom": 82, "magnetic_order": "none"}, "notes_on_the_results": {"notes": ["On their own k-mesh, these sums have 1.19 states per eV and atom at the Fermi level."]}, "run_times": {"this_property": ["r²SCAN single point with band energies, 12 runs (19 atoms, 5×5×5 k-mesh): from 15 s (bands at 18 k-points) to 3.4 min (bands at 634 k-points) on 16 vCPUs (Intel Xeon), summing to 17 min.", "BoltzTraP2, band interpolation and Boltzmann transport, 6 runs (19 atoms): from 3 s (12 bands, 18 irreducible k-points) to 21 s (13 bands, 1,269 irreducible k-points) on 4 vCPUs (Intel Xeon), summing to 44 s.", "Together these used 4.6 vCPU-hours."]}}